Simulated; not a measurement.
{"formula": "RaSr5Se6", "space_group": "C2/m", "property": "orbital make-up of the electronic states", "method": {"name": "r²SCAN+rVV10, with Löwdin's projections of the states", "program": "our DFT code", "known_error": "In our tests on 61 crystals, our DFT code and VASP agreed within 0.05 eV on a centre and 1 point on a share nine times in ten, but another choice of orbitals often changes a share by 10 to 60% of itself, and typically moves a centre by 0.1 eV, or by 0.3 for an early metal's d and 0.7 for a metal's p."}, "notes": ["Our DFT code projects the states on free atoms' orbitals, made orthogonal by Löwdin's method, and our own script averages over energy, so counts and shares are approximate.", "A shell's centre is the mean energy of the middle 80% of its filled states, over all its element's atoms, and its marks are the means around their 10% and 90% points. Its count includes its share of the bonds, so a formally empty shell has one too.", "Energies are from the valence-band top, and states are counted down to −17 eV. A shell may have gaps between its marks, so its centre is a mean and needn't be a level. Weight in a distant band can pull a mark far out, and the centre too.", "The shares of the highest filled and the lowest empty state are means over any states that are degenerate with them. Those within 0.3 eV can differ, since a flatter band nearby can outweigh that state.", "The rest of the states lies in shells that aren't named, such as most elements' outer s, or in no orbital, as between the atoms. Most metals' empty p shells aren't projected on, so their neighbours' counts and shares take in part of that weight.", "The empty d shells of Ra and Sr are projected on for the shares, and not for the counts.", "The d shells of Ra and Sr are wide enough to take in part of the neighbours' states, so their weight in the filled states can be too high.", "These states are calculated without spin–orbit coupling, which would split Se 4p.", "The remaining notes are on the crystal's structure and ground state.", "Nearly all the compounds of Ra from which the hull is built are copies of like elements' compounds, so a missing competing phase is likelier than usual.", "The gap in r²SCAN+rVV10 is typically 20 to 30% too narrow, by our tests.", "With spin–orbit coupling a gap in r²SCAN+rVV10 is usually too narrow, so it needn't be nearer the real one than the gap without."], "values": {"filled_shells": {"Se 4p": {"electrons_per_atom": 5.5, "centre_eV": -1.09, "lower_mark_eV": -2.0, "upper_mark_eV": -0.5}}, "shares_within_0.3_eV_of_the_valence_band_top_percent": {"Se 4p": 92, "Sr 4d": 5, "Ra 6d": 1, "the rest": 2}, "shares_within_0.3_eV_of_the_conduction_band_bottom_percent": {"Sr 4d": 74, "Ra 6d": 21, "Se 4p": 2, "the rest": 2}, "shares_of_the_highest_filled_state_percent": {"Se 4p": 98, "the rest": 2}, "shares_of_the_lowest_empty_state_percent": {"Sr 4d": 77, "Ra 6d": 21, "the rest": 2}}, "structure": {"cell": {"a": 7.774, "b": 13.462, "c": 7.767, "beta": 109.53}, "sites": [["Ra", "2a", 0, 0, 0], ["Sr", "2d", 0, 0.5, 0.5], ["Sr", "4g", 0, 0.3328, 0], ["Sr", "4h", 0, 0.1654, 0.5], ["Se", "4i", 0.2599, 0, 0.7424], ["Se", "8j", 0.2413, 0.327, 0.7434]], "relaxed_in": "r²SCAN+rVV10", "starting_structure": "a guess, made by putting other elements into another crystal's structure, with its cell estimated from like compounds, by learned potentials and a fit to DFT's volumes"}, "ground_state": {"method": "r²SCAN+rVV10", "program": "our DFT code", "energy_above_hull_meV_per_atom": 22, "magnetic_order": "none"}, "run_times": {"this_property": ["Our DFT code, r²SCAN+rVV10 single point with density of states, 2 runs (12 atoms, 4×4×4 k-mesh, 648-point k-mesh for the density of states): 67 to 82 s each on 16 vCPUs (Intel Xeon).", "Of these, the runs added for the analysis of the shells (methods run: r²SCAN+rVV10) used 18 vCPU-minutes.", "Of these, the runs added for the analysis of the band edges (methods run: r²SCAN+rVV10) used 22 vCPU-minutes.", "A calculation may also rest on runs that weren't added for it."]}}